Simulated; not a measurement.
{"material": "Ccce AuSn₄(001) on P-3m1 TiS₂(0001)", "family": "metals on semiconductors and insulators", "design": {"substrate": "TiS2", "film": "AuSn4", "fit": 1}, "method": "One abrupt interface between two stoichiometric slabs in vacuum, at 0 K, with the film strained to the substrate. Indices are on the axes of each space group's standard setting. Each crystal was relaxed beforehand in r²SCAN+rVV10 in VASP. The learned potential PET-MAD ranked its faces and endings, and with D3 chose the arrangement, and but for magnetic metals and some other magnets set the film's thinning and inner displacements and each slab's far face, which DFT holds as they are. r²SCAN+rVV10 in our DFT code (PAW, 480 eV, dipole correction) relaxed up to 6 Å on each side of the interface, and the same atoms of each slab alone, for up to three pairs of endings. The values are those of the pair with the highest work of separation less the cost of its two cuts, which is the potential's less what the bare slabs gain in DFT. Band edges are those of the unstrained bulk crystals in HSE06, plus any spin–orbit shift from r²SCAN in VASP, lined up by the atoms' potentials in each slab's middle, and followed to the interface along any field there.", "check_against_measurements": {"summary": "The barriers were compared with published measurements on 249 pairs, whatever face was measured and with a pair's two barriers related by its measured gap, and were 0.45 eV off for electrons and 0.53 for holes (root mean square), with the largest misses on wide gaps. Their differences between two substrates under one metal beat predicting none, though for electrons only narrowly without the gaps of over 5 eV, but those between two metals on one substrate didn't: they were 0.44 eV off against 0.38, though 70% of those measured at 0.2 eV or more had the right sign. The works were compared with those of 62 pairs, mostly from liquid drops on ceramics or glass and then raised by 28% (the median by which the solid metals' calculated surface energies exceed their liquids' measured surface tensions), and were 0.76 J/m² too high on average, most of all on nitrides, SiC and diamond, and their differences were worse than predicting none (1.04 against 0.54 J/m²). The dipole is unchecked. Where two metals' barriers were calculated to differ by 0.65 eV or more, the measured difference was typically a third of that, so a ranking of metals is the calculation's, and may not hold in real contacts. The 25 electron barriers that were calculated at 0.6 eV or less, with 1.5 eV or more for holes, were 0.5 eV too low on average. About a fifth of the library was added after this comparison: most of its magnets, ordered alloys and semimetals, every crystal of over 24 atoms, and those with Pr, Nd or a noble gas. Eleven electron barriers with those metals, seven of them Cr's, were then 0.77 eV off, or 0.43 without Cr on BN, which was 2.2 eV too low. Three more were stopped unfinished.", "properties": {"electron barrier": {"bar": "missed, with an error in a change of substrate of 0.63 eV, against a bar of 0.40 and 1.31 for predicting no change", "least_change_taken_as_resolved": "0.65 eV"}, "hole barrier": {"bar": "missed, with an error in a change of substrate of 0.80 eV, against a bar of 0.40 and 1.71 for predicting no change", "least_change_taken_as_resolved": "0.8 eV"}}, "failed": {"a barrier's change between two metals on one substrate": "an error of 0.44 eV, against a bar of 0.40 and 0.38 for predicting no change", "work of separation": "an error in a change of 1.04 J/m², against a bar of 0.45 and 0.54 for predicting no change"}}, "known_limit": "Against measurements of liquid metals on crystals with a gap, this method's works of separation did worse than predicting no change. They are those of ideal, clean faces, and can be many times the measured ones, above all on diamond, SiC and nitrides.", "warnings": ["Nothing tests whether the two crystals would react, or whether this interface could be grown. Other faces, endings or oxygen contents can give very different values."], "caution": "Some of these results are doubtful; see the notes after them.", "substrate": {"formula": "TiS2", "space_group": "P-3m1", "lattice_lengths_A": [3.412, 3.412, 5.724], "face": "(0001)", "cells_in_the_ending": 1, "outer_planes_before_relaxing": "S, Ti at 1.4 Å, S at 2.8 Å", "hse06_gap_eV": 0.61, "r2scan_rvv10_gap_without_spin_orbit_coupling_eV": 0.12, "spin_orbit_coupling_included": false, "bare_ionisation_energy_eV": 6.28, "bare_electron_affinity_eV": 5.67}, "film": {"formula": "AuSn4", "space_group": "Ccce", "lattice_lengths_A": [6.533, 11.803, 6.516], "face": "(001)", "cells_in_the_ending": 1, "outer_planes_before_relaxing": "Sn₂, Au at 1.1 Å, Sn₂ at 2.2 Å", "note": "The lattice lengths are the unstrained crystal's, and the bare levels the strained film's.", "bare_work_function_eV": 4.28}, "fit": "1 cell of AuSn₄(001) on 4 of TiS₂(0001), with [110] along [11-20], in 40.3 Å² and 68 atoms; the film is strained by +4.5% and +0.1% in the plane and −2.2% along its normal", "values": {"electron_barrier_eV": 0.26, "hole_barrier_eV": 0.35, "work_of_separation_J_per_m2": 0.69, "shortest_distance_across_A": 2.6, "interface_dipole_eV": -1.65}, "standard_errors": {"electron_barrier_eV": 0.2, "hole_barrier_eV": 0.2, "interface_dipole_eV": 0.2}, "definitions": {"electron_barrier_eV": "The substrate's conduction edge less the Fermi level.", "hole_barrier_eV": "The Fermi level less the substrate's valence edge.", "work_of_separation_J_per_m2": "The energy to part the interface into two relaxed slabs, with the film still strained.", "shortest_distance_across_A": "The shortest distance between an atom of the substrate and one of the film.", "interface_dipole_eV": "How far joining raises the film's levels against the substrate's, from where a common vacuum level puts them.", "standard_errors": "Rough allowances for tied endings, a field in a slab, charge in r²SCAN's bands or a semimetal's gap on the k-mesh. They aren't statistical, and leave out the method's own error."}, "search": ["the learned potential PET-MAD, with D3's dispersion, relaxed 32 placings, and has a work of separation of 0.76 J/m² for this one", "TiS₂ ends, before relaxing and in one cell of its face, in S, Ti at 1.4 Å, S at 2.8 Å", "AuSn₄ ends, before relaxing and in one cell of its face, in Sn₂, Au at 1.1 Å, Sn₂ at 2.2 Å"], "other_endings": [], "bonding": "shortest distance across 2.60 Å (Sn–S, the film's atom first); contacts within 1.17 times their covalent radii and 0.7 Å of both atoms' shortest: Sn–S 5.0 per nm² at 2.60–2.69 Å", "structure": {"cell_A": [[6.824, 0.0, 0.0], [-3.412, 5.91, 0.0], [0.0, 0.0, 48.0]], "symbols": "S Ti S S Ti S S Ti S S Ti S S Ti S S Ti S S Ti S S Ti S S Ti S S Ti S S Ti S S Ti S S Ti S S Ti S S Ti S S Ti S Sn Sn Au Sn Sn Sn Sn Au Sn Sn Sn Sn Au Sn Sn Sn Sn Au Sn Sn", "substrate_atoms": 48, "positions_from_the_learned_potential_A": [[1.7, 0.98, 7.15], [3.41, 5.9, 8.56], [-0.0, 1.97, 9.96], [1.71, 0.98, 12.87], [0.0, 0.0, 14.28], [-0.0, 1.97, 15.68], [1.71, 0.98, 18.59], [0.0, 0.0, 20.0], [-0.0, 1.97, 21.41], [1.7, 0.98, 24.34], [6.79, 0.03, 25.7], [-0.02, 1.99, 27.16], [-0.0, 3.93, 7.15], [5.11, 2.94, 8.56], [-1.71, 4.92, 9.96], [-0.0, 3.94, 12.87], [-1.71, 2.96, 14.28], [-1.71, 4.93, 15.68], [-0.0, 3.94, 18.59], [-1.71, 2.96, 20.0], [-1.71, 4.93, 21.41], [0.01, 3.94, 24.27], [-1.67, 2.95, 25.67], [-1.69, 4.92, 27.12], [5.12, 0.98, 7.15], [-0.0, 5.9, 8.56], [3.41, 1.97, 9.96], [5.12, 0.98, 12.87], [3.41, -0.0, 14.28], [3.41, 1.97, 15.68], [5.12, 0.98, 18.59], [3.41, -0.0, 20.0], [3.41, 1.97, 21.41], [5.13, 0.98, 24.29], [0.03, 5.87, 25.67], [3.41, 1.96, 27.12], [3.41, 3.93, 7.15], [1.7, 2.94, 8.56], [1.7, 4.92, 9.96], [3.41, 3.94, 12.87], [1.71, 2.96, 14.28], [1.71, 4.93, 15.68], [3.41, 3.94, 18.59], [1.71, 2.96, 20.0], [1.71, 4.93, 21.41], [3.41, 3.95, 24.33], [1.67, 2.99, 25.7], [1.69, 4.93, 27.16], [2.1, 5.15, 40.83], [1.0, 1.39, 40.85], [3.24, 0.3, 39.72], [3.39, 3.07, 39.06], [-0.32, 3.44, 39.07], [5.21, 0.02, 37.75], [1.25, 0.59, 37.77], [1.54, 3.26, 36.8], [4.01, 2.06, 35.78], [-0.93, 4.46, 35.79], [2.3, 5.02, 34.68], [0.77, 1.51, 34.68], [3.23, 0.28, 33.57], [3.51, 3.0, 32.82], [-0.4, 3.48, 32.71], [5.17, 0.05, 31.33], [1.49, 0.44, 31.24], [1.59, 3.22, 30.78], [3.87, 2.22, 29.66], [-0.69, 4.16, 29.5]], "relaxed_positions_A": [[1.7, 0.98, 7.15], [3.41, 5.9, 8.56], [-0.0, 1.97, 9.96], [1.71, 0.98, 12.87], [0.0, 0.0, 14.28], [0.0, 1.97, 15.68], [1.71, 0.98, 18.59], [0.0, 0.0, 20.0], [0.0, 1.97, 21.41], [1.73, 0.97, 24.34], [6.82, 0.01, 25.72], [0.02, 1.97, 27.16], [-0.0, 3.93, 7.15], [5.11, 2.94, 8.56], [-1.71, 4.92, 9.96], [0.0, 3.94, 12.87], [-1.71, 2.96, 14.28], [-1.71, 4.93, 15.68], [0.0, 3.94, 18.59], [-1.71, 2.96, 20.0], [-1.71, 4.93, 21.41], [0.04, 3.92, 24.27], [-1.65, 2.94, 25.66], [-1.64, 4.9, 27.13], [5.12, 0.98, 7.15], [-0.0, 5.9, 8.56], [3.41, 1.97, 9.96], [5.12, 0.98, 12.87], [3.41, 0.0, 14.28], [3.41, 1.97, 15.68], [5.12, 0.98, 18.59], [3.41, 0.0, 20.0], [3.41, 1.97, 21.41], [5.16, 0.96, 24.29], [0.06, 5.86, 25.67], [3.45, 1.95, 27.11], [3.41, 3.93, 7.15], [1.7, 2.94, 8.56], [1.7, 4.92, 9.96], [3.41, 3.94, 12.87], [1.71, 2.96, 14.28], [1.71, 4.93, 15.68], [3.41, 3.94, 18.59], [1.71, 2.96, 20.0], [1.71, 4.93, 21.41], [3.44, 3.93, 24.33], [1.71, 2.96, 25.71], [1.73, 4.92, 27.16], [2.09, 5.14, 40.83], [0.98, 1.38, 40.86], [3.22, 0.29, 39.72], [3.37, 3.06, 39.07], [-0.34, 3.43, 39.08], [5.19, 0.01, 37.76], [1.23, 0.59, 37.78], [1.52, 3.25, 36.81], [3.99, 2.05, 35.78], [-0.95, 4.45, 35.79], [2.28, 5.01, 34.68], [0.75, 1.5, 34.68], [3.21, 0.28, 33.51], [3.49, 3.02, 32.82], [-0.43, 3.46, 32.78], [5.13, 0.04, 31.33], [1.39, 0.46, 31.27], [1.52, 3.22, 30.78], [3.83, 2.18, 29.68], [-0.83, 4.18, 29.6]], "largest_force_eV_per_A": 0.019}, "notes_on_the_results": {"warnings": ["The Fermi level has reached r²SCAN's own conduction band, whose carriers hold it back, so the barriers are less sure. The edges are read just behind the relaxed atoms."]}, "run_times": ["structure search with the learned potential PET-MAD and D3 (68 atoms): 87 s on 16 vCPUs (AMD EPYC).", "r²SCAN+rVV10 potentials and edges of a bulk crystal in our DFT code (3 atoms): 9 s on 16 vCPUs (Intel Xeon).", "HSE06 band edges of a bulk crystal in our DFT code (3 atoms): 12 s on 16 vCPUs (Intel Xeon).", "r²SCAN+rVV10 relaxation of a slab in our DFT code, 3 runs (20 to 68 atoms): 19 to 169 s each on 16 vCPUs (AMD EPYC).", "r²SCAN+rVV10 single point of a slab in our DFT code, 3 runs (20 to 68 atoms): 17 to 105 s each on 16 vCPUs (AMD EPYC)."]}